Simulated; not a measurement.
{"property": "ideal tensile strength", "host": "RuO2", "host_structure": "rutile-type", "load": "tension along [1 0 0]", "series": ["Ideal strengths of rutile-type RuO2", "The ideal strength of rutile-type crystals in tension along [1 0 0]"], "definition": "The crystal is stretched along [1 0 0], which is z, with its atoms and the other five stresses relaxed. The x axis is along [0 1 0]. The ideal strength is the first peak of the true stress against the engineering strain, along a path that keeps the cell's periodicity and the symmetry that the load leaves. It is an upper bound for a crystal with no defects, and real ones usually fail far below it.", "method": "r²SCAN, PBEsol and RPBE each relaxed the crystal and followed its own path, in VASP 6.6.1 (a patched build), in a cell of 6 atoms with 1,458 k-points and Methfessel–Paxton smearing of 0.2 eV. All values are from plane waves to 600 eV and the PAW datasets Ru_sv_GW and O_GW_new. Stresses were corrected for the basis's Pulay stress. An optimiser of ours relaxed whatever the load's symmetry leaves free, until what was left should change the stress by about 1% or 0.02 GPa, though a point, even the peak, can be some 6% high where the crystal is about to give way. The highest point was then nudged, within that symmetry, and relaxed again more tightly. A fall of under 2% or 0.12 GPa isn't counted as a peak. The peak is the highest calculated point, so its strain can be off by half a step, and its stress can be about 2% low. The runs had no spin. r²SCAN's path was tested near its highest stress, and further back if it was unstable there. The test took the phonons by finite displacements (Phonopy), at the 4 wavevectors of a supercell of 24 atoms with 192 k-points, and long waves in every direction from the elastic constants under that stress. It misses instabilities at other wavevectors, and any that has healed by that strain. Wavevectors are in the conventional cell's reciprocal vectors. There is no spin–orbit coupling, zero-point motion or temperature.", "known_errors": "On the cases calculated so far, the main method missed its check against published measurements, most of them taken from abstracts or at second hand: the limit in tension should be at least the strength of the best whiskers, nanowires and sheets, and was 2.4 times that at the median of 31 axes. But it was over 10% below in 5, mostly fcc metals along [1 1 0], whose measurements are themselves doubtful. Over all, the order was right in 84% of the pairs whose measurements differ by over 30%. In a sample of cases, a finer k-mesh with less smearing moved most peaks by under 1%, but several metals' by up to 7%. Where a curve pauses, the mesh can also decide whether that pause counts as the first peak, and so change the value severalfold. Single points in a second code, our DFT code, on the same structures gave most peak stresses within 2%, and all over 1 GPa within 6%. A metal's first slope is less certain than its peak. ", "doubts": ["Some of these results are doubtful; see the notes after them."], "peak_stress_GPa": {"r2SCAN": 46.5, "PBEsol": 46.6, "RPBE": 35.7}, "agreement": "The methods span 10.9 GPa, or 25% of their mean size.", "strain_at_the_peak_percent": {"r2SCAN": 27.5, "PBEsol": 28.8, "RPBE": 25.0}, "how_the_path_ends": {"r2SCAN, PBEsol and RPBE": "The stress passes through a smooth peak."}, "earlier_instability": "In r²SCAN the path becomes unstable at about 15.4% strain and 27.8 GPa, which is 60% of its highest stress, by a soft phonon at q = (0.5, 0.5, 0.5). Beyond that the crystal would leave this path. It may fail there, or turn into a less symmetric form that carries more, which wasn't followed.", "peak_stress_over_modulus_under_this_load_r2SCAN": 0.489, "unstrained_crystal": {"space_group": "P4_2/mnm (136)", "conventional_cell_to_which_the_indices_refer": {"r2SCAN": {"a_ang": 4.479, "c_ang": 3.108}, "PBEsol": {"a_ang": 4.466, "c_ang": 3.093}, "RPBE": {"a_ang": 4.561, "c_ang": 3.134}}, "modulus_under_this_load_from_the_elastic_constants_r2SCAN_GPa": 95, "the_same_from_a_parabola_through_the_path's_first_three_points_r2SCAN_GPa": 96, "structure_r2SCAN": {"cell_ang": [[0.0, 0.0, 4.479], [4.479, 0.0, 0.0], [0.0, 3.108, 0.0]], "atoms_ang": ["Ru 0.000 0.000 0.000", "Ru 2.240 1.554 2.240", "O 1.368 0.000 1.368", "O 3.112 0.000 3.112", "O 3.607 1.554 0.872", "O 0.872 1.554 3.607"]}}, "path_r2SCAN": {"columns": ["strain_percent", "stress_GPa", "energy_meV_per_atom", "volume_change_percent", "strain_along_x_percent", "strain_along_y_percent", "the_Ru–O_bond_that_stretches_most_ang"], "rows": ["0.0 | -0.01 | 0.0 | 0.0 | 0.0 | 0.0 | 1.934", "1.0 | 1.01 | 0.3 | 0.1 | -0.8 | -0.1 | 1.936", "2.5 | 2.73 | 2.1 | 0.2 | -2.0 | -0.2 | 1.939", "5.0 | 6.2 | 9.0 | 0.3 | -4.1 | -0.4 | 1.946", "7.5 | 10.5 | 21.7 | 0.4 | -6.0 | -0.6 | 1.955", "10.0 | 15.6 | 41.3 | 0.6 | -7.8 | -0.8 | 1.967", "12.5 | 21.2 | 68.2 | 0.8 | -9.5 | -1.0 | 1.982", "15.0 | 26.9 | 102.8 | 1.1 | -10.9 | -1.3 | 1.998", "17.5 | 32.5 | 144.8 | 1.5 | -12.3 | -1.5 | 2.021", "20.0 | 37.8 | 193.6 | 2.1 | -13.4 | -1.8 | 2.046", "22.5 | 42.1 | 248.3 | 2.7 | -14.5 | -2.0 | 2.078", "25.0 | 45.1 | 307.3 | 3.4 | -15.5 | -2.1 | 2.117", "27.5 | 46.5 | 368.6 | 4.4 | -16.3 | -2.2 | 2.162", "30.0 | 46.1 | 430.1 | 5.4 | -17.1 | -2.2 | 2.211", "32.5 | 44.7 | 489.8 | 6.7 | -17.4 | -2.5 | 2.262"]}, "tests_of_stability_r2SCAN": {"columns": ["strain_percent", "lowest_phonon", "stiffness_of_the_softest_long_wave_GPa"], "rows": ["15.0 | 1.99 THz at q = (0.5, 0.5, 0.5) | 60.8", "17.5 | 4.38i THz at q = (0.5, 0.5, 0.5) | 61.4", "20.0 | 6.35i THz at q = (0.5, 0.5, 0.5) | 55.7", "22.5 | 7.56i THz at q = (0.5, 0.5, 0.5) | 51.0", "25.0 | 8.13i THz at q = (0.5, 0.5, 0.5) | 38.3"]}, "path_PBEsol_strain_percent_and_stress_GPa": "0.0 -0.01; 1.0 0.84; 2.5 2.33; 5.0 5.39; 7.5 9.36; 10.0 14.2; 12.5 19.6; 15.0 25.2; 17.5 30.8; 20.0 36.1; 22.5 40.8; 25.0 44.4; 27.5 46.3; 28.8 46.6; 30.0 46.4; 31.2 45.7; 32.5 44.4", "path_RPBE_strain_percent_and_stress_GPa": "0.0 0.0; 1.0 1.14; 2.5 3.04; 5.0 6.55; 7.5 10.6; 10.0 15.1; 12.5 19.8; 15.0 24.4; 17.5 28.8; 20.0 32.4; 22.5 35.0; 25.0 35.7; 27.5 34.8", "at_the_highest_stress_r2SCAN": {"space_group": "Pnnm (58)", "stresses_xx_yy_zz_yz_xz_xy_GPa_tension_positive": [0.06, -0.05, 46.5, 0.0, 0.0, 0.0], "bonds_in_the_cell_with_their_lengths_unstrained_and_here_ang": ["4 Ru–O: 1.93 to 2.16", "8 Ru–O: 1.98 to 1.98"], "structure": {"cell_ang": [[0.0, 0.0, 5.711], [3.75, 0.0, 0.0], [0.0, 3.039, 0.0]], "atoms_ang": ["Ru 0.000 0.000 0.000", "Ru 1.875 1.520 2.856", "O 1.053 0.000 1.888", "O 2.697 0.000 3.823", "O 2.927 1.520 0.967", "O 0.822 1.520 4.744"]}}, "notes_on_the_results": {"doubts": ["At the highest stress, r²SCAN has a state with moments of up to 1.37 μB that is 21.0 meV an atom lower. On the same structure its stress is about 42.7 GPa, against 46.5 without spin.", "That order isn't included."]}, "run_times": ["r²SCAN relaxation of the crystal, in VASP (6 atoms): 337 s on 32 vCPUs (AMD EPYC).", "r²SCAN relaxations along the path, in VASP, 2 runs (6 atoms): 144 to 1,203 s each on 32 vCPUs (AMD EPYC, Intel Xeon).", "r²SCAN single point at the peak, and a trial of moments, in VASP (6 atoms): 156 s on 32 vCPUs (AMD EPYC).", "r²SCAN phonons and stiffness of the unstrained crystal, in VASP (24 atoms): 2,859 s on 32 vCPUs (AMD EPYC).", "r²SCAN phonons and stiffness of the strained crystal, in VASP, 5 runs (24 atoms): 3,574 to 8,497 s each on 32 vCPUs (AMD EPYC, Intel Xeon).", "PBEsol relaxation of the crystal, in VASP (6 atoms): 79 s on 32 vCPUs (AMD EPYC).", "PBEsol relaxations along the path, in VASP (6 atoms): 902 s on 32 vCPUs (AMD EPYC).", "RPBE relaxation of the crystal, in VASP (6 atoms): 84 s on 32 vCPUs (AMD EPYC).", "RPBE relaxations along the path, in VASP (6 atoms): 690 s on 32 vCPUs (AMD EPYC)."]}